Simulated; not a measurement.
{"material": "amorphous As₂₅Si₁₅Se₃₇.₈Te₂₂.₂", "family": "chalcogenide glasses", "design": {"Ge": 0, "As": 25, "Sb": 0, "Si": 15, "Ga": 0, "chalcogens": {"Se": 63, "Te": 37}}, "nominal_atomic_percent": {"As": 25, "Si": 15, "Se": 37.8, "Te": 22.2}, "method": "One small cell of this glass, which a learned potential quenched from the melt. r²SCAN-D3 in the DFT code relaxed the atoms without spin, in a cell whose volume the potential had set, and HSE06 was run on the result. A gap lies between a cell's highest filled and lowest empty levels at Γ. The gap without tail states leaves about four orbitals per hundred atoms out of each band. The formation energy is from the elements' crystals, with no correction. The quench is many orders of magnitude faster than any real melt's, and the glass has no hydrogen or pores, so a deposited film may be denser or lighter. This composition may crystallise or unmix when it is really melted. In tests r²SCAN-D3 lowered the potential's resting cells by 20 to 75 meV/atom, so the potential's structures are approximate.", "check_against_measurements": "None of these values has been checked against measurements.", "atoms_in_the_cell": {"As": 20, "Se": 31, "Si": 12, "Te": 18}, "shows_crystalline_order": false, "formation_energy_ev_per_atom": -0.115, "r2scan_gap_ev": 0.802, "r2scan_gap_without_tail_states_ev": 1.473, "hse06_gap_ev": 1.145, "hse06_gap_without_tail_states_ev": 1.892, "relaxation": {"converged": true, "steps": 14, "energy_change_ev": -2.08, "largest_force_left_ev_per_angstrom": 0.042}, "structure_from_the_learned_potential": {"cubic_cell_side_angstrom": 13.858, "positions_angstrom": {"As": [[13.11, 5.835, 9.545], [11.612, 3.869, 5.321], [11.851, 8.378, 2.37], [12.938, 11.169, 12.248], [7.147, 2.386, 11.527], [11.018, 2.464, 3.341], [5.007, 5.528, 3.626], [4.783, 9.168, 7.057], [6.533, 11.428, 13.177], [0.365, 0.955, 4.876], [8.83, 12.415, 12.828], [5.486, 7.556, 8.846], [5.52, 1.591, 4.305], [12.89, 2.15, 6.615], [7.431, 2.714, 3.183], [8.976, 10.935, 10.781], [6.938, 5.604, 0.609], [1.401, 8.847, 3.011], [6.596, 5.728, 7.568], [5.579, 3.89, 1.808]], "Se": [[11.365, 6.509, 8.031], [9.685, 8.8, 11.686], [7.906, 7.241, 6.257], [8.348, 0.956, 9.929], [0.205, 8.394, 9.839], [3.177, 10.286, 8.507], [9.481, 3.522, 6.439], [0.878, 9.297, 5.322], [9.031, 4.434, 0.271], [6.541, 11.777, 3.606], [13.547, 12.939, 13.654], [13.71, 9.289, 13.601], [10.758, 1.702, 12.841], [6.559, 10.71, 10.883], [3.305, 12.487, 1.647], [0.638, 5.849, 12.7], [11.091, 8.831, 4.642], [10.091, 11.241, 0.653], [6.914, 9.268, 0.389], [3.114, 8.559, 11.892], [3.584, 12.242, 5.466], [0.771, 2.244, 10.763], [12.918, 11.775, 3.007], [3.31, 6.501, 8.764], [11.504, 3.19, 9.534], [6.597, 10.77, 7.32], [0.889, 3.635, 7.197], [10.434, 0.433, 4.516], [1.393, 13.823, 8.083], [9.875, 7.543, 1.269], [12.322, 11.872, 6.503]], "Si": [[10.46, 1.438, 10.596], [0.92, 8.02, 12.05], [9.154, 9.278, 13.847], [2.542, 8.437, 9.678], [5.864, 12.236, 5.742], [0.309, 0.098, 10.111], [4.278, 11.443, 3.431], [12.45, 13.244, 4.686], [8.62, 2.299, 13.428], [1.787, 2.16, 8.691], [10.122, 4.601, 8.338], [12.775, 10.384, 4.843]], "Te": [[5.521, 5.263, 12.234], [5.396, 0.718, 12.573], [1.453, 12.398, 11.797], [3.435, 4.729, 0.066], [6.803, 0.583, 6.421], [7.81, 0.812, 1.449], [13.513, 2.05, 2.635], [8.132, 5.285, 9.694], [4.247, 2.581, 9.02], [4.393, 0.045, 10.119], [7.561, 6.215, 3.934], [1.424, 6.192, 3.135], [12.644, 5.864, 2.562], [11.742, 13.274, 9.806], [3.335, 1.101, 2.268], [4.022, 8.965, 3.068], [4.516, 3.726, 5.454], [12.044, 5.941, 11.922]]}}, "structure_relaxed_by_dft": {"cubic_cell_side_angstrom": 13.858, "positions_angstrom": {"As": [[13.09, 5.556, 9.87], [11.872, 3.764, 5.11], [11.78, 8.393, 2.426], [12.975, 11.179, 12.463], [7.105, 2.696, 11.349], [11.123, 2.261, 3.3], [4.738, 5.267, 3.623], [4.869, 9.152, 7.231], [6.34, 11.648, 13.301], [0.526, 0.787, 4.806], [8.634, 12.583, 12.808], [5.528, 7.666, 9.159], [5.594, 1.348, 4.083], [12.984, 1.991, 6.459], [7.386, 2.788, 3.12], [8.729, 11.078, 10.781], [6.676, 5.695, 0.623], [1.43, 8.602, 3.15], [6.628, 5.86, 7.826], [5.514, 3.81, 1.782]], "Se": [[11.943, 6.32, 7.834], [9.575, 9.034, 11.742], [7.331, 7.412, 6.118], [8.566, 1.243, 9.855], [0.246, 8.351, 10.022], [3.201, 10.357, 8.645], [9.68, 3.741, 6.26], [1.031, 9.165, 5.472], [8.883, 4.783, 0.243], [6.51, 11.49, 3.568], [0.117, 13.042, 13.696], [13.764, 9.327, 13.784], [10.759, 2.109, 12.854], [6.311, 11.017, 10.954], [3.019, 11.908, 1.653], [0.744, 5.798, 12.798], [11.173, 8.668, 4.749], [10.02, 11.505, 0.554], [6.844, 9.498, 0.466], [3.094, 8.716, 12.03], [3.643, 12.145, 5.45], [0.888, 2.104, 10.855], [13.084, 11.492, 3.101], [3.344, 6.643, 8.874], [11.765, 3.25, 9.296], [6.647, 10.783, 7.381], [0.888, 3.52, 7.208], [10.586, 0.261, 4.529], [1.364, 13.764, 8.125], [9.602, 7.826, 1.576], [12.393, 11.705, 6.561]], "Si": [[10.604, 1.692, 10.638], [0.924, 7.996, 12.224], [9.069, 9.475, 0.076], [2.543, 8.555, 9.817], [5.927, 12.172, 5.691], [0.333, 0.036, 10.149], [4.225, 11.23, 3.431], [12.614, 13.078, 4.708], [8.559, 2.693, 13.295], [1.811, 2.089, 8.707], [10.354, 4.736, 8.168], [12.894, 10.162, 4.966]], "Te": [[5.358, 5.208, 12.246], [5.496, 0.925, 12.469], [1.525, 12.208, 11.727], [3.172, 5.474, 0.222], [6.902, 0.547, 6.241], [7.774, 1.032, 1.2], [13.678, 1.674, 2.461], [8.558, 5.698, 9.647], [4.249, 2.536, 8.804], [4.833, 0.076, 9.914], [7.272, 5.746, 4.208], [1.238, 5.954, 3.112], [12.479, 5.889, 2.13], [11.732, 13.359, 10.039], [2.829, 0.6, 1.59], [4.041, 8.717, 3.179], [4.027, 3.25, 5.057], [11.815, 6.201, 11.954]]}}, "run_times": ["a learned potential's quench at 0.5 K/ps in LAMMPS, 4 melts to a run, 4 runs (400 to 401 atoms): 4,640 to 5,053 s each on 4 vCPUs (Intel Xeon).", "a learned potential's quench of 6 small cells in LAMMPS (80 atoms): 187 s on 4 vCPUs (Intel Xeon).", "r²SCAN-D3 relaxation, 6 runs (79 to 81 atoms): 96 to 230 s each on 16 vCPUs (AMD EPYC).", "r²SCAN-D3 single point, 6 runs (79 to 81 atoms): 10 to 23 s each on 16 vCPUs (AMD EPYC, Intel Xeon).", "HSE06 single point, 6 runs (79 to 81 atoms): 26 to 70 s each on 16 vCPUs (AMD EPYC, Intel Xeon)."]}